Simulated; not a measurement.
{"formula": "AgTaO2(SeO3)", "space_group": "Pbcm", "property": "elastic stiffness", "method": {"name": "r²SCAN, from the stresses under strains of about 1% with the atoms relaxed, at 0 K", "program": "dft", "known_error": "In our tests of r²SCAN on semiconductors and insulators without moments, the bulk modulus was typically 6% from the measured one (167 crystals), and the shear modulus 4%, mostly too high (57)."}, "notes": ["The constants are the independent ones, in Voigt's notation, with x along a and y in the plane of a and b.", "The first three moduli are a polycrystal's, as Hill's means of Reuss's and Voigt's bounds, and they give the sound speeds and the Debye temperature. The hydrostatic bulk modulus is a single crystal's, in the limit of zero pressure. The minimum conductivity is Cahill's estimate of what vibrations alone would carry in the same solid fully disordered, at high temperature, and isn't the crystal's.", "An elastically stable crystal can still have unstable vibrations.", "The values leave out spin–orbit coupling.", "The remaining notes are on the crystal's structure and ground state.", "r²SCAN puts Cu's and Ag's filled d levels too high, so such a compound's gap is typically 0.8 to 1.5 eV too narrow, and can close."], "values": {"bulk_modulus_GPa": 85.0, "shear_modulus_GPa": 37.3, "young_modulus_GPa": 97.7, "poisson_ratio": 0.31, "elastically_stable": true, "elastic_constants_GPa": {"C11": 179, "C12": 41.3, "C13": 50.9, "C22": 110, "C23": 63.3, "C33": 190, "C44": 49.2, "C55": 36.4, "C66": 15.8}, "density_g_per_cm3": 6.49, "hydrostatic_bulk_modulus_GPa": 82.1, "bulk_modulus_bounds_GPa": [82.1, 87.8], "shear_modulus_bounds_GPa": [32.8, 41.9], "universal_anisotropy_index": 1.4, "bulk_over_shear_modulus": 2.28, "young_moduli_along_x_y_z_GPa": [159, 85.0, 149], "linear_compressibilities_along_x_y_z_per_TPa": [3.45, 6.59, 2.14], "longitudinal_sound_speed_km_per_s": 4.56, "transverse_sound_speed_km_per_s": 2.4, "mean_sound_speed_km_per_s": 2.68, "debye_temperature_K": 329, "minimum_lattice_thermal_conductivity_W_per_m_K": 0.88}, "structure": {"cell": {"a": 3.862, "b": 21.504, "c": 5.514}, "sites": [["Ag", "4d", 0.0365, 0.0247, 0.25], ["Ta", "4d", 0.0854, 0.1891, 0.25], ["Se", "4d", 0.3907, 0.3883, 0.25], ["O", "4c", 0.1088, 0.25, 0], ["O", "4d", 0.4546, 0.4651, 0.25], ["O", "4d", 0.3981, 0.6776, 0.25], ["O", "8e", 0.0983, 0.1165, 0.5103]], "relaxed_in": "r²SCAN", "starting_structure": "a guess, made by putting other elements into another crystal's structure, and relaxing or resizing it with learned potentials"}, "ground_state": {"method": "r²SCAN", "program": "dft", "energy_above_hull_meV_per_atom": 0, "magnetic_order": "none"}, "run_times": {"this_property": ["r²SCAN relaxation in a fixed cell for the elastic constants, 7 runs (32 atoms, 40 k-points): from 13 s (1 step) to 94 s (7 steps) on 16 vCPUs (Intel Xeon), summing to 6.4 min."]}}